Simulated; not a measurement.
{"series": "Ideal strengths of fcc Ag", "what_changes": "the load", "about": "These values are gathered from the members' own records, and the series may have further members that aren't given here. A pair of members is compared in the methods that have both. The methods disagree on it if two put it in opposite orders, each by more than any stated margin, and it's otherwise too close to tell if one is within that margin. Signs are counted likewise. A percentage is null where the mean size is within the margin. Agreement between methods doesn't show that they're right.", "quantities": [{"quantity": "the peak stress, in GPa", "methods_and_checks": [{"for": ["tension along [1 0 0]", "tension along [1 1 0]", "tension along [1 1 1]", "tension along [2 1 1]"], "about": "The ideal strength is the first peak of the true stress against the engineering strain, along a path that keeps the cell's periodicity and the symmetry that the load leaves. It is an upper bound for a crystal with no defects, and real ones usually fail far below it. Each functional followed its own path in VASP 6.6.1 (a patched build). On the cases calculated so far, the main method missed its check against published measurements, most of them taken from abstracts or at second hand: the limit in tension should be at least the strength of the best whiskers, nanowires and sheets, and was 2.4 times that at the median of 31 axes. But it was over 10% below in 5, mostly fcc metals along [1 1 0], whose measurements are themselves doubtful. Over all, the order was right in 84% of the pairs whose measurements differ by over 30%."}, {"for": ["shear on (0 0 1) along [1 0 0]", "shear on (0 0 1) along [1 1 0]", "shear on (1 1 0) along [0 0 1]", "shear on (1 1 0) along [1 -1 0]", "shear on (1 1 1) along [-1 -1 2]", "shear on (1 1 1) along [1 -1 0]", "shear on (1 1 1) along [1 1 -2]"], "about": "The ideal strength is the first peak of the true stress against the engineering strain, along a path that keeps the cell's periodicity and the symmetry that the load leaves. It is an upper bound for a crystal with no defects, and real ones usually fail far below it. Each functional followed its own path in VASP 6.6.1 (a patched build). On the cases calculated so far, the main method missed its check against published measurements, most of them taken from abstracts or at second hand: a crystal's lowest limit in shear differed from the stress at an indenter's first pop-in by 38% (1.9 GPa) at the median of 22 crystals, and was the higher in 12, and the order was right in 83% of the pairs whose measurements differ by over 30%."}], "members": [{"member": "tension along [1 0 0]", "note": "In r²SCAN the path becomes unstable at about 10.2% strain and 5.77 GPa, which is 41% of its highest stress, by a long elastic wave that runs along about (0.7, -0.7, 0) in x, y and z and moves the atoms along (0.7, 0.7, 0). Beyond that the crystal would leave this path. It may fail there, or turn into a less symmetric form that carries more, which wasn't followed.", "r2SCAN": 13.9, "PBEsol": 16.4, "RPBE": 10.2}, {"member": "tension along [1 1 0]", "r2SCAN": 2.67, "PBEsol": 3.23, "RPBE": 2.15}, {"member": "tension along [1 1 1]", "note": "In r²SCAN the path becomes unstable at about 9.3% strain and 8.72 GPa, which is 70% of its highest stress, by a long elastic wave that runs along about (0.5, 0.9, 0) in x, y and z and moves the atoms along (0.1, 0, 1). Beyond that the crystal would leave this path. It may fail there, or turn into a less symmetric form that carries more, which wasn't followed.", "r2SCAN": 12.4, "PBEsol": 14.8, "RPBE": 8.94}, {"member": "tension along [2 1 1]", "note": "In r²SCAN the path becomes unstable at about 7.6% strain and 4.94 GPa, which is 73% of its highest stress, by a long elastic wave that runs along about (1, 0, 0) in x, y and z and moves the atoms along (0, -0.5, -0.8). Beyond that the crystal would leave this path. It may fail there, or turn into a less symmetric form that carries more, which wasn't followed.", "r2SCAN": 6.74, "PBEsol": 8.07, "RPBE": 5.4}, {"member": "shear on (0 0 1) along [1 0 0]", "r2SCAN": 3.11, "PBEsol": 3.67, "RPBE": 2.47}, {"member": "shear on (0 0 1) along [1 1 0]", "note": "In r²SCAN the path becomes unstable at about 12.7% strain and 4.1 GPa, which is 88% of its highest stress, by a long elastic wave that runs along about (0, -1, 0) in x, y and z and moves the atoms along (0.9, 0, 0.4). Beyond that the crystal would leave this path. It may fail there, or turn into a less symmetric form that carries more, which wasn't followed.", "r2SCAN": 4.64, "PBEsol": 5.55, "RPBE": 3.76}, {"member": "shear on (1 1 0) along [0 0 1]", "note": "In r²SCAN the path becomes unstable at about 14.2% strain and 5.51 GPa, which is 79% of its highest stress, by a long elastic wave that runs along about (0, -1, 0) in x, y and z and moves the atoms along (0.6, 0, 0.8). Beyond that the crystal would leave this path. It may fail there, or turn into a less symmetric form that carries more, which wasn't followed.", "r2SCAN": 6.93, "PBEsol": 8.37, "RPBE": 5.65}, {"member": "shear on (1 1 0) along [1 -1 0]", "note": "The peak in r²SCAN and RPBE is under 1.5 GPa. The k-mesh can move a metal's stress by a few tenths of a GPa, so it is rough, and may be a ripple that hides a later peak.", "r2SCAN": 1.37, "PBEsol": 1.66, "RPBE": 1.13}, {"member": "shear on (1 1 1) along [-1 -1 2]", "note": "In r²SCAN the path becomes unstable at about 12.8% strain and 3.22 GPa, which is 70% of its highest stress, by a long elastic wave that runs along about (-0.4, 0, 0.9) in x, y and z and moves the atoms along (0, -1, 0). Beyond that the crystal would leave this path. It may fail there, or turn into a less symmetric form that carries more, which wasn't followed.", "r2SCAN": 4.59, "PBEsol": 5.51, "RPBE": 3.73}, {"member": "shear on (1 1 1) along [1 -1 0]", "note": "The peak in r²SCAN and RPBE is under 1.5 GPa. The k-mesh can move a metal's stress by a few tenths of a GPa, so it is rough, and may be a ripple that hides a later peak.", "r2SCAN": 1.49, "PBEsol": 1.79, "RPBE": 1.22}, {"member": "shear on (1 1 1) along [1 1 -2]", "note": "The peak in r²SCAN and RPBE is under 1.5 GPa. The k-mesh can move a metal's stress by a few tenths of a GPa, so it is rough, and may be a ripple that hides a later peak.", "r2SCAN": 1.25, "PBEsol": 1.51, "RPBE": 1.03}], "agreement": {"margin": 0.2, "all methods": {"on_each_member's_sign": {"agree": 11, "disagree": 0}, "on_each_pair's_order": {"agree": 50, "disagree": 0, "too_close_to_tell": 5}}, "PBEsol against r2SCAN": {"on_each_member's_sign": {"agree": 11, "disagree": 0}, "on_each_pair's_order": {"agree": 51, "disagree": 0, "too_close_to_tell": 4}, "mean_difference": 1.04, "mean_absolute_difference_as_percent_of_the_mean_size": 19.4, "mean_absolute_difference_in_changes_between_members_as_percent_of_their_mean_size": 18.7}, "RPBE against r2SCAN": {"on_each_member's_sign": {"agree": 11, "disagree": 0}, "on_each_pair's_order": {"agree": 50, "disagree": 0, "too_close_to_tell": 5}, "mean_difference": -1.22, "mean_absolute_difference_as_percent_of_the_mean_size": 22.7, "mean_absolute_difference_in_changes_between_members_as_percent_of_their_mean_size": 26.4}}}, {"quantity": "the strain at the peak, in per cent", "methods_and_checks": [{"for": ["tension along [1 0 0]", "tension along [1 1 0]", "tension along [1 1 1]", "tension along [2 1 1]"], "about": "The ideal strength is the first peak of the true stress against the engineering strain, along a path that keeps the cell's periodicity and the symmetry that the load leaves. It is an upper bound for a crystal with no defects, and real ones usually fail far below it. Each functional followed its own path in VASP 6.6.1 (a patched build). On the cases calculated so far, the main method missed its check against published measurements, most of them taken from abstracts or at second hand: the limit in tension should be at least the strength of the best whiskers, nanowires and sheets, and was 2.4 times that at the median of 31 axes. But it was over 10% below in 5, mostly fcc metals along [1 1 0], whose measurements are themselves doubtful. Over all, the order was right in 84% of the pairs whose measurements differ by over 30%."}, {"for": ["shear on (0 0 1) along [1 0 0]", "shear on (0 0 1) along [1 1 0]", "shear on (1 1 0) along [0 0 1]", "shear on (1 1 0) along [1 -1 0]", "shear on (1 1 1) along [-1 -1 2]", "shear on (1 1 1) along [1 -1 0]", "shear on (1 1 1) along [1 1 -2]"], "about": "The ideal strength is the first peak of the true stress against the engineering strain, along a path that keeps the cell's periodicity and the symmetry that the load leaves. It is an upper bound for a crystal with no defects, and real ones usually fail far below it. Each functional followed its own path in VASP 6.6.1 (a patched build). On the cases calculated so far, the main method missed its check against published measurements, most of them taken from abstracts or at second hand: a crystal's lowest limit in shear differed from the stress at an indenter's first pop-in by 38% (1.9 GPa) at the median of 22 crystals, and was the higher in 12, and the order was right in 83% of the pairs whose measurements differ by over 30%."}], "members": [{"member": "tension along [1 0 0]", "note": "In r²SCAN the path becomes unstable at about 10.2% strain and 5.77 GPa, which is 41% of its highest stress, by a long elastic wave that runs along about (0.7, -0.7, 0) in x, y and z and moves the atoms along (0.7, 0.7, 0). Beyond that the crystal would leave this path. It may fail there, or turn into a less symmetric form that carries more, which wasn't followed.", "r2SCAN": 35.0, "PBEsol": 35.0, "RPBE": 32.5}, {"member": "tension along [1 1 0]", "r2SCAN": 7.5, "PBEsol": 7.5, "RPBE": 7.5}, {"member": "tension along [1 1 1]", "note": "In r²SCAN the path becomes unstable at about 9.3% strain and 8.72 GPa, which is 70% of its highest stress, by a long elastic wave that runs along about (0.5, 0.9, 0) in x, y and z and moves the atoms along (0.1, 0, 1). Beyond that the crystal would leave this path. It may fail there, or turn into a less symmetric form that carries more, which wasn't followed.", "r2SCAN": 21.3, "PBEsol": 22.5, "RPBE": 20.0}, {"member": "tension along [2 1 1]", "note": "In r²SCAN the path becomes unstable at about 7.6% strain and 4.94 GPa, which is 73% of its highest stress, by a long elastic wave that runs along about (1, 0, 0) in x, y and z and moves the atoms along (0, -0.5, -0.8). Beyond that the crystal would leave this path. It may fail there, or turn into a less symmetric form that carries more, which wasn't followed.", "r2SCAN": 17.5, "PBEsol": 17.5, "RPBE": 17.5}, {"member": "shear on (0 0 1) along [1 0 0]", "r2SCAN": 10.5, "PBEsol": 10.5, "RPBE": 10.5}, {"member": "shear on (0 0 1) along [1 1 0]", "note": "In r²SCAN the path becomes unstable at about 12.7% strain and 4.1 GPa, which is 88% of its highest stress, by a long elastic wave that runs along about (0, -1, 0) in x, y and z and moves the atoms along (0.9, 0, 0.4). Beyond that the crystal would leave this path. It may fail there, or turn into a less symmetric form that carries more, which wasn't followed.", "r2SCAN": 21.0, "PBEsol": 21.0, "RPBE": 21.0}, {"member": "shear on (1 1 0) along [0 0 1]", "note": "In r²SCAN the path becomes unstable at about 14.2% strain and 5.51 GPa, which is 79% of its highest stress, by a long elastic wave that runs along about (0, -1, 0) in x, y and z and moves the atoms along (0.6, 0, 0.8). Beyond that the crystal would leave this path. It may fail there, or turn into a less symmetric form that carries more, which wasn't followed.", "r2SCAN": 23.0, "PBEsol": 24.5, "RPBE": 24.5}, {"member": "shear on (1 1 0) along [1 -1 0]", "note": "The peak in r²SCAN and RPBE is under 1.5 GPa. The k-mesh can move a metal's stress by a few tenths of a GPa, so it is rough, and may be a ripple that hides a later peak.", "r2SCAN": 14.0, "PBEsol": 14.0, "RPBE": 14.0}, {"member": "shear on (1 1 1) along [-1 -1 2]", "note": "In r²SCAN the path becomes unstable at about 12.8% strain and 3.22 GPa, which is 70% of its highest stress, by a long elastic wave that runs along about (-0.4, 0, 0.9) in x, y and z and moves the atoms along (0, -1, 0). Beyond that the crystal would leave this path. It may fail there, or turn into a less symmetric form that carries more, which wasn't followed.", "r2SCAN": 24.5, "PBEsol": 24.5, "RPBE": 24.5}, {"member": "shear on (1 1 1) along [1 -1 0]", "note": "The peak in r²SCAN and RPBE is under 1.5 GPa. The k-mesh can move a metal's stress by a few tenths of a GPa, so it is rough, and may be a ripple that hides a later peak.", "r2SCAN": 12.2, "PBEsol": 12.2, "RPBE": 12.2}, {"member": "shear on (1 1 1) along [1 1 -2]", "note": "The peak in r²SCAN and RPBE is under 1.5 GPa. The k-mesh can move a metal's stress by a few tenths of a GPa, so it is rough, and may be a ripple that hides a later peak.", "r2SCAN": 14.0, "PBEsol": 14.0, "RPBE": 14.0}], "agreement": {"margin": 2.0, "all methods": {"on_each_member's_sign": {"agree": 11, "disagree": 0}, "on_each_pair's_order": {"agree": 46, "disagree": 0, "too_close_to_tell": 9}}, "PBEsol against r2SCAN": {"on_each_member's_sign": {"agree": 11, "disagree": 0}, "on_each_pair's_order": {"agree": 46, "disagree": 0, "too_close_to_tell": 9}, "mean_difference": 0.245, "mean_absolute_difference_as_percent_of_the_mean_size": 1.3, "mean_absolute_difference_in_changes_between_members_as_percent_of_their_mean_size": 5.0}, "RPBE against r2SCAN": {"on_each_member's_sign": {"agree": 11, "disagree": 0}, "on_each_pair's_order": {"agree": 47, "disagree": 0, "too_close_to_tell": 8}, "mean_difference": -0.209, "mean_absolute_difference_as_percent_of_the_mean_size": 2.6, "mean_absolute_difference_in_changes_between_members_as_percent_of_their_mean_size": 10.2}}}]}